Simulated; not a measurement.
{"series": "Adsorption of HCl on bare Al₂O₃", "what_changes": "its form and face", "about": "These values are gathered from the members' own records, and the series may have further members that aren't given here. A pair of members is compared in the methods that have both. The methods disagree on it if two put it in opposite orders, each by more than any stated margin, and it's otherwise too close to tell if one is within that margin. Signs are counted likewise. A percentage is null where the mean size is within the margin. Agreement between methods doesn't show that they're right.", "quantities": [{"quantity": "adsorption energy, in eV", "methods_and_checks": ["Plane-wave PAW DFT, with one adsorbate in a periodic slab's cell. A learned potential proposed the poses, r²SCAN+rVV10 relaxed the best, and the other functionals took its lowest structure, which they relaxed again on metals and left as it was elsewhere, so another form may be lower in them. Each value is for the lowest structure found in which the adsorbate stays whole, counted from the clean slab and the free adsorbate, and is negative for binding. A member that reacted in every start, or in effect in its lowest structure, is missing. Reactions weren't searched for and no barrier was calculated, so a member with no remark on a lower product may be only metastable too. Members can also differ in their cell, as each one's coverage shows, and unlike surfaces in their slab's thickness and in how fully they're ended."], "members": [{"member": "bare α-Al₂O₃(1-102)", "note": "0.8 per nm²; Cl bonded to the surface's Al at 2.55 Å; the search also met a lower product of a reaction, at -2.04 eV in r²SCAN+rVV10; its class is unchecked against measurements", "r²SCAN+rVV10": -0.56, "rev-vdW-DF2": -0.48, "RPBE-D3": -0.43, "HSE06-D3": -0.56, "ωB97M-V": -0.56}, {"member": "bare amorphous Al₂O₃", "note": "0.9 per nm²; Cl partly bonded to the surface's Al at 2.76 Å, hydrogen-bonded; the search also met a lower product of a reaction, at -2.39 eV in r²SCAN+rVV10; its class is unchecked against measurements. ", "r²SCAN+rVV10": -0.6, "rev-vdW-DF2": -0.52, "RPBE-D3": -0.49, "HSE06-D3": -0.6, "ωB97M-V": -0.6}], "agreement": {"margin": 0.05, "all methods": {"on_each_member's_sign": {"agree": 2, "disagree": 0}, "on_each_pair's_order": {"agree": 0, "disagree": 0, "too_close_to_tell": 1}}, "rev-vdW-DF2 against r²SCAN+rVV10": {"on_each_member's_sign": {"agree": 2, "disagree": 0}, "on_each_pair's_order": {"agree": 0, "disagree": 0, "too_close_to_tell": 1}, "mean_difference": 0.08, "mean_absolute_difference_as_percent_of_the_mean_size": 13.8, "mean_absolute_difference_in_changes_between_members_as_percent_of_their_mean_size": null}, "RPBE-D3 against r²SCAN+rVV10": {"on_each_member's_sign": {"agree": 2, "disagree": 0}, "on_each_pair's_order": {"agree": 0, "disagree": 0, "too_close_to_tell": 1}, "mean_difference": 0.12, "mean_absolute_difference_as_percent_of_the_mean_size": 20.7, "mean_absolute_difference_in_changes_between_members_as_percent_of_their_mean_size": null}, "HSE06-D3 against r²SCAN+rVV10": {"on_each_member's_sign": {"agree": 2, "disagree": 0}, "on_each_pair's_order": {"agree": 0, "disagree": 0, "too_close_to_tell": 1}, "mean_difference": 0.0, "mean_absolute_difference_as_percent_of_the_mean_size": 0.0, "mean_absolute_difference_in_changes_between_members_as_percent_of_their_mean_size": null}, "ωB97M-V against r²SCAN+rVV10": {"on_each_member's_sign": {"agree": 2, "disagree": 0}, "on_each_pair's_order": {"agree": 0, "disagree": 0, "too_close_to_tell": 1}, "mean_difference": 0.0, "mean_absolute_difference_as_percent_of_the_mean_size": 0.0, "mean_absolute_difference_in_changes_between_members_as_percent_of_their_mean_size": null}}}]}